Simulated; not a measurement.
{"material": "R-3 CaSnO₃(0001) on Fm-3m NaCl(100)", "family": "junctions of semiconductors and insulators", "design": {"substrate": "NaCl", "film": "CaSnO3 R-3", "fit": 1}, "method": "One abrupt interface between two stoichiometric slabs in vacuum, at 0 K, with the film strained to the substrate. Indices are on the axes of each space group's standard setting. Each crystal was relaxed beforehand in r²SCAN+rVV10 in VASP. The learned potential PET-MAD ranked its faces and endings, and with D3 chose the arrangement, and but for magnetic metals and some other magnets set the film's thinning and inner displacements and each slab's far face, which DFT holds as they are. r²SCAN+rVV10 in our DFT code (PAW, 480 eV, dipole correction) relaxed up to 6 Å on each side of the interface, and the same atoms of each slab alone, for up to three pairs of endings. The values are those of the pair with the highest work of separation less the cost of its two cuts, which is the potential's less what the bare slabs gain in DFT. Band edges are those of the unstrained bulk crystals in HSE06, plus any spin–orbit shift from r²SCAN in VASP, lined up by the atoms' potentials in each slab's middle, and followed to the interface along any field there.", "check_against_measurements": {"summary": "The valence offsets were compared with published measurements on 103 pairs, whatever face was measured, and the conduction offsets on 40, many of them derived from measured gaps. They were 0.91 and 0.93 eV off (root mean square). Half of the valence offsets were within 0.38 eV, but 19 missed by over 1 eV, and the worst by 3.9 eV. Sorted afterwards, those with a face that is said to be made neutral by a partly filled plane, or with a warning of a field, did no better than predicting no change, and those with a gap of over 6 eV were about 1.2 eV off. The work and the dipole are unchecked. About a fifth of the library was added after this comparison: most of its magnets, ordered alloys and semimetals, every crystal of over 24 atoms, and those with Pr, Nd or a noble gas.", "properties": {"valence offset": {"bar": "missed, with a mean error in a change of 0.92 eV, against a bar of 0.35 and 1.76 for predicting no change", "least_change_taken_as_resolved": "0.95 eV"}, "conduction offset": {"bar": "missed, with a mean error in a change of 0.70 eV, against a bar of 0.35 and 1.42 for predicting no change", "least_change_taken_as_resolved": "0.95 eV"}}}, "known_limit": "Our DFT code often warns that a k-mesh, which is shifted off Γ, lacks the crystal's symmetry. For 107 bulk crystals with that warning, the HSE06 gaps were within 0.1 eV of VASP's. Its effect on the slabs is untested.", "warnings": ["Nothing tests how far the two crystals would react in time, or whether this interface could be grown. Other faces, endings or oxygen contents can give very different values."], "caution": "Some of these results are doubtful; see the notes after them.", "substrate": {"formula": "NaCl", "space_group": "Fm-3m", "lattice_lengths_A": [5.551, 5.551, 5.551], "face": "(100)", "cells_in_the_ending": 1, "outer_planes_before_relaxing": "NaCl, NaCl at 2.8 Å", "on_the_relaxed_bare_face": "each element's outermost atom lies at a depth of 0.0 Å for Cl and 0.1 Å for Na", "hse06_gap_eV": 6.69, "r2scan_rvv10_gap_without_spin_orbit_coupling_eV": 6.02, "spin_orbit_coupling_included": false, "bare_ionisation_energy_eV": 7.54, "bare_electron_affinity_eV": 0.85}, "film": {"formula": "CaSnO3", "space_group": "R-3", "lattice_lengths_A": [5.504, 5.504, 15.254], "face": "(0001)", "cells_in_the_ending": 1, "outer_planes_before_relaxing": "Ca, O₃ at 0.9 Å, Sn at 1.9 Å, Sn at 2.3 Å", "on_the_relaxed_bare_face": "each element's outermost atom lies at a depth of 0.0 Å for Ca, 0.6 Å for O and 1.7 Å for Sn", "note": "The lattice lengths are the unstrained crystal's, and the bare levels the strained film's.", "hse06_gap_eV": 4.8, "r2scan_rvv10_gap_without_spin_orbit_coupling_eV": 3.74, "spin_orbit_coupling_included": true, "bare_ionisation_energy_eV": 5.1, "bare_electron_affinity_eV": 0.3}, "fit": "3 cells of CaSnO₃(0001) on 5 of NaCl(100), with [1-210] along [001], in 77.0 Å² and 190 atoms; the film is strained by +0.9% and −2.9% in the plane and +1.0% along its normal", "values": {"valence_offset_eV": 0.51, "conduction_offset_eV": -1.37, "work_of_separation_J_per_m2": 0.49, "shortest_distance_across_A": 2.29, "interface_dipole_eV": -1.92, "alignment": "straddling (type I), with the lower conduction edge in CaSnO₃ and the higher valence edge in CaSnO₃"}, "standard_errors": {}, "definitions": {"valence_offset_eV": "The film's valence edge less the substrate's.", "conduction_offset_eV": "The film's conduction edge less the substrate's.", "work_of_separation_J_per_m2": "The energy to part the interface into two relaxed slabs, with the film still strained.", "shortest_distance_across_A": "The shortest distance between an atom of the substrate and one of the film.", "interface_dipole_eV": "How far joining raises the film's levels against the substrate's, from where a common vacuum level puts them."}, "search": ["the learned potential PET-MAD, with D3's dispersion, relaxed 32 placings, and has a work of separation of 0.55 J/m² for this one", "NaCl ends, before relaxing and in one cell of its face, in NaCl, NaCl at 2.8 Å", "CaSnO₃ ends, before relaxing and in one cell of its face, in Ca, O₃ at 0.9 Å, Sn at 1.9 Å, Sn at 2.3 Å"], "other_endings": [], "bonding": "shortest distance across 2.29 Å (O–Na, the film's atom first); contacts within 1.17 times their covalent radii and 0.7 Å of both atoms' shortest: O–Na 6.5 per nm² at 2.29–2.65 Å, Ca–Cl 6.5 per nm² at 2.81–2.98 Å, Ca–Na 2.6 per nm² at 3.16–3.21 Å", "structure": {"cell_A": [[3.925, 3.925, 0.0], [-11.776, 7.851, 0.0], [0.0, 0.0, 51.84]], "symbols": "Na Cl Na Cl Na Cl Na Cl Na Cl Na Cl Na Cl Na Cl Na Cl Na Cl Na Cl Na Cl Na Cl Na Cl Na Cl Na Cl Na Cl Na Cl Na Cl Na Cl Na Cl Na Cl Na Cl Na Cl Na Cl Na Cl Na Cl Na Cl Na Cl Na Cl Na Cl Na Cl Na Cl Na Cl Na Cl Ca O O O Sn Sn O O O Ca Ca O O O Sn Sn O O O Ca Ca O O O Sn Sn O O O Ca Ca O O O Sn Sn O O O Ca Ca O O O Sn Sn O O O Ca Ca O O O Sn Sn O O O Ca Ca O O O Sn Sn O O O Ca Ca O O O Sn Sn O O O Ca Ca O O O Sn Sn O O O Ca Ca O O O Sn Sn O O O Ca Ca O O O Sn Sn O O O Ca Ca O O O Sn Sn O O O Ca", "substrate_atoms": 70, "positions_from_the_learned_potential_A": [[-7.85, 7.85, 6.87], [-5.89, 9.81, 6.76], [-5.88, 9.82, 9.58], [-11.77, 7.85, 9.61], [-7.85, 7.85, 12.37], [-5.89, 9.81, 12.37], [-5.89, 9.81, 15.15], [-3.93, 7.85, 15.15], [-7.85, 7.85, 17.93], [-5.89, 9.81, 17.93], [-5.84, 9.82, 20.75], [-7.81, 7.87, 20.83], [-7.74, 7.89, 23.82], [-6.02, 10.04, 23.54], [-3.92, 3.92, 6.87], [-1.96, 5.89, 6.76], [-1.95, 5.89, 9.58], [-3.92, 7.85, 9.61], [-3.93, 3.93, 12.37], [-1.96, 5.89, 12.37], [-1.96, 5.89, 15.15], [-0.0, 3.93, 15.15], [-3.93, 3.93, 17.93], [-1.96, 5.89, 17.93], [-1.95, 5.96, 20.74], [-3.89, 3.98, 20.71], [-3.51, 4.45, 24.71], [-1.68, 5.93, 23.52], [-3.92, 7.85, 6.87], [-5.89, 5.89, 6.76], [-5.88, 5.89, 9.58], [-7.85, 7.85, 9.61], [-3.93, 7.85, 12.37], [-5.89, 5.89, 12.37], [-5.89, 5.89, 15.15], [-3.93, 3.93, 15.15], [-3.93, 7.85, 17.93], [-5.89, 5.89, 17.93], [-5.78, 5.94, 20.79], [-3.86, 7.95, 20.9], [-3.68, 8.16, 24.0], [-5.62, 6.16, 23.77], [-11.77, 7.85, 6.87], [-9.81, 9.81, 6.76], [-9.8, 9.82, 9.58], [0.0, 3.92, 9.61], [0.0, 0.0, 12.37], [1.96, 1.96, 12.37], [1.96, 1.96, 15.15], [-7.85, 7.85, 15.15], [0.0, 0.0, 17.93], [1.96, 1.96, 17.93], [-9.87, 9.66, 20.61], [3.81, 3.87, 20.59], [3.47, 3.66, 23.13], [1.67, 1.69, 23.43], [0.0, 3.92, 6.87], [-1.96, 1.96, 6.76], [-1.95, 1.97, 9.58], [-3.92, 3.92, 9.61], [0.0, 3.93, 12.37], [-1.96, 1.96, 12.37], [-1.96, 1.96, 15.15], [3.93, 3.93, 15.15], [0.0, 3.93, 17.93], [-1.96, 1.96, 17.93], [-2.12, 1.95, 20.66], [-0.04, 3.82, 20.63], [-0.24, 3.56, 23.19], [-2.19, 1.7, 23.56], [-10.8, 7.85, 45.08], [-8.79, 7.44, 44.38], [-8.29, 10.3, 44.37], [-6.05, 8.53, 44.37], [-4.68, 9.63, 43.33], [-7.71, 8.74, 43.13], [-7.53, 6.99, 42.04], [-4.1, 8.1, 42.03], [-6.3, 9.85, 42.04], [-10.75, 7.91, 41.07], [-4.63, 9.61, 40.21], [-7.85, 10.56, 39.25], [-6.04, 8.09, 39.25], [-9.12, 7.66, 39.24], [-7.69, 8.77, 38.26], [-10.72, 7.88, 37.89], [-6.64, 10.02, 36.9], [-7.14, 7.26, 36.9], [-9.3, 8.99, 36.91], [-8.55, 5.73, 35.94], [-7.68, 8.74, 35.08], [-5.67, 8.38, 34.12], [-9.1, 7.22, 34.12], [-6.94, 5.48, 34.11], [-5.51, 6.59, 33.13], [-8.54, 5.7, 32.76], [-4.46, 7.84, 31.77], [-6.26, 10.31, 31.77], [-7.12, 6.81, 31.77], [-7.69, 8.81, 30.82], [-10.71, 7.93, 29.9], [-8.67, 7.44, 28.98], [-8.18, 10.27, 29.06], [-5.93, 8.36, 28.76], [-8.56, 5.75, 27.76], [-7.69, 8.79, 27.69], [-7.68, 7.15, 26.46], [-3.94, 8.15, 26.45], [-6.34, 9.92, 26.7], [-5.54, 6.6, 26.54], [-5.57, 6.54, 45.08], [-3.56, 6.13, 44.38], [-6.98, 5.07, 44.37], [-4.74, 3.29, 44.37], [-3.37, 4.4, 43.33], [-2.47, 7.43, 43.13], [-2.3, 5.68, 42.04], [-2.79, 2.86, 42.03], [-4.99, 4.62, 42.04], [-5.52, 6.6, 41.07], [-3.32, 4.38, 40.21], [-6.54, 5.32, 39.25], [-0.81, 6.78, 39.25], [-3.88, 6.35, 39.24], [-2.46, 7.46, 38.26], [-5.49, 6.57, 37.89], [-5.33, 4.79, 36.9], [-1.9, 5.95, 36.9], [-4.06, 7.68, 36.91], [-3.32, 4.42, 35.94], [-2.45, 7.43, 35.08], [-4.36, 3.14, 34.12], [-3.86, 5.91, 34.12], [-1.7, 4.17, 34.11], [-0.28, 5.28, 33.13], [-3.31, 4.39, 32.76], [-3.15, 2.61, 31.77], [-4.96, 5.08, 31.77], [-1.88, 5.5, 31.77], [-2.43, 7.45, 30.78], [-5.53, 6.55, 30.0], [-3.6, 6.24, 28.87], [-6.81, 5.17, 28.73], [-4.75, 3.3, 29.0], [-3.28, 4.38, 27.96], [-2.39, 7.42, 27.6], [-2.21, 5.64, 26.68], [-2.65, 2.88, 26.69], [-4.85, 4.48, 26.57], [-0.15, 5.42, 25.82], [-0.33, 5.24, 45.08], [1.67, 4.83, 44.38], [-1.75, 3.76, 44.37], [0.49, 1.98, 44.37], [1.86, 3.09, 43.33], [-1.16, 2.2, 43.13], [2.94, 4.37, 42.04], [-9.33, 9.4, 42.03], [0.24, 3.31, 42.04], [-0.29, 5.29, 41.07], [1.92, 3.07, 40.21], [-1.3, 4.01, 39.25], [0.5, 1.55, 39.25], [1.35, 5.05, 39.24], [-1.15, 2.23, 38.26], [-0.25, 5.26, 37.89], [-0.1, 3.48, 36.9], [-0.59, 0.71, 36.9], [-2.76, 2.45, 36.91], [1.92, 3.12, 35.94], [-1.14, 2.2, 35.08], [0.88, 1.83, 34.12], [1.37, 4.6, 34.12], [-8.24, 10.72, 34.11], [-10.75, 7.9, 33.13], [1.93, 3.08, 32.76], [-9.7, 9.15, 31.77], [0.28, 3.77, 31.77], [3.35, 4.19, 31.77], [-1.12, 2.26, 30.83], [-0.17, 5.23, 29.92], [1.87, 4.93, 29.02], [-1.69, 3.78, 29.07], [0.58, 2.15, 29.05], [2.0, 3.2, 27.92], [-0.99, 2.28, 27.7], [-0.72, 0.51, 26.74], [-9.32, 9.47, 26.73], [0.32, 3.5, 26.73], [-10.54, 7.95, 25.78]], "relaxed_positions_A": [[-7.85, 7.85, 6.87], [-5.89, 9.81, 6.76], [-5.88, 9.82, 9.58], [-11.77, 7.85, 9.61], [-7.85, 7.85, 12.37], [-5.89, 9.81, 12.37], [-5.89, 9.81, 15.15], [-3.93, 7.85, 15.15], [-7.85, 7.85, 17.93], [-5.89, 9.81, 17.93], [-5.85, 9.81, 20.76], [-7.81, 7.85, 20.83], [-7.71, 7.87, 23.9], [-6.01, 10.02, 23.56], [-3.92, 3.92, 6.87], [-1.96, 5.89, 6.76], [-1.95, 5.89, 9.58], [-3.92, 7.85, 9.61], [-3.93, 3.93, 12.37], [-1.96, 5.89, 12.37], [-1.96, 5.89, 15.15], [0.0, 3.93, 15.15], [-3.93, 3.93, 17.93], [-1.96, 5.89, 17.93], [-1.96, 5.96, 20.75], [-3.89, 3.98, 20.7], [-3.47, 4.46, 24.76], [-1.67, 5.94, 23.52], [-3.92, 7.85, 6.87], [-5.89, 5.89, 6.76], [-5.88, 5.89, 9.58], [-7.85, 7.85, 9.61], [-3.93, 7.85, 12.37], [-5.89, 5.89, 12.37], [-5.89, 5.89, 15.15], [-3.93, 3.93, 15.15], [-3.93, 7.85, 17.93], [-5.89, 5.89, 17.93], [-5.78, 5.93, 20.82], [-3.86, 7.94, 20.88], [-3.66, 8.16, 24.04], [-5.59, 6.15, 23.78], [-11.77, 7.85, 6.87], [-9.81, 9.81, 6.76], [-9.8, 9.82, 9.58], [0.0, 3.92, 9.61], [0.0, 0.0, 12.37], [1.96, 1.96, 12.37], [1.96, 1.96, 15.15], [-7.85, 7.85, 15.15], [0.0, 0.0, 17.93], [1.96, 1.96, 17.93], [-9.86, 9.66, 20.62], [3.81, 3.86, 20.6], [3.48, 3.68, 23.15], [1.69, 1.69, 23.44], [0.0, 3.92, 6.87], [-1.96, 1.96, 6.76], [-1.95, 1.97, 9.58], [-3.92, 3.92, 9.61], [0.0, 3.93, 12.37], [-1.96, 1.96, 12.37], [-1.96, 1.96, 15.15], [3.93, 3.93, 15.15], [0.0, 3.93, 17.93], [-1.96, 1.96, 17.93], [-2.12, 1.96, 20.67], [-0.04, 3.82, 20.63], [-0.2, 3.57, 23.21], [-2.17, 1.73, 23.56], [-10.81, 7.86, 45.08], [-8.8, 7.44, 44.38], [-8.29, 10.3, 44.37], [-6.06, 8.53, 44.38], [-4.68, 9.63, 43.34], [-7.71, 8.74, 43.13], [-7.54, 6.99, 42.05], [-4.1, 8.1, 42.04], [-6.31, 9.85, 42.05], [-10.76, 7.91, 41.08], [-4.63, 9.61, 40.22], [-7.85, 10.56, 39.26], [-6.05, 8.09, 39.26], [-9.12, 7.66, 39.25], [-7.7, 8.77, 38.27], [-10.73, 7.88, 37.9], [-6.65, 10.02, 36.91], [-7.14, 7.26, 36.91], [-9.3, 8.99, 36.91], [-8.56, 5.74, 35.95], [-7.68, 8.74, 35.08], [-5.67, 8.38, 34.12], [-9.1, 7.22, 34.12], [-6.94, 5.48, 34.12], [-5.52, 6.59, 33.13], [-8.54, 5.7, 32.76], [-4.47, 7.84, 31.77], [-6.27, 10.31, 31.77], [-7.12, 6.81, 31.78], [-7.69, 8.81, 30.83], [-10.72, 7.93, 29.9], [-8.68, 7.44, 28.98], [-8.19, 10.27, 29.07], [-5.93, 8.35, 28.75], [-8.56, 5.75, 27.76], [-7.7, 8.8, 27.69], [-7.68, 7.16, 26.45], [-3.94, 8.15, 26.45], [-6.35, 9.92, 26.7], [-5.54, 6.6, 26.57], [-5.57, 6.55, 45.08], [-3.56, 6.14, 44.38], [-6.98, 5.07, 44.37], [-4.75, 3.29, 44.38], [-3.37, 4.4, 43.34], [-2.48, 7.43, 43.13], [-2.3, 5.68, 42.05], [-2.79, 2.86, 42.04], [-5.0, 4.62, 42.05], [-5.52, 6.6, 41.08], [-3.32, 4.38, 40.22], [-6.54, 5.32, 39.26], [-0.81, 6.78, 39.26], [-3.89, 6.36, 39.25], [-2.46, 7.47, 38.27], [-5.49, 6.57, 37.9], [-5.34, 4.79, 36.91], [-1.91, 5.95, 36.91], [-4.07, 7.68, 36.91], [-3.32, 4.43, 35.95], [-2.45, 7.43, 35.08], [-4.36, 3.14, 34.12], [-3.87, 5.91, 34.12], [-1.71, 4.17, 34.12], [-0.28, 5.29, 33.13], [-3.31, 4.39, 32.76], [-3.16, 2.61, 31.77], [-4.96, 5.08, 31.77], [-1.89, 5.5, 31.78], [-2.43, 7.45, 30.78], [-5.53, 6.55, 30.01], [-3.6, 6.24, 28.88], [-6.82, 5.18, 28.73], [-4.76, 3.3, 29.0], [-3.28, 4.38, 27.97], [-2.4, 7.42, 27.6], [-2.22, 5.64, 26.68], [-2.65, 2.88, 26.7], [-4.86, 4.48, 26.59], [-0.16, 5.42, 25.83], [-0.34, 5.24, 45.08], [1.67, 4.83, 44.38], [-1.75, 3.76, 44.37], [0.49, 1.99, 44.38], [1.86, 3.09, 43.34], [-1.17, 2.2, 43.13], [2.93, 4.37, 42.05], [-9.33, 9.41, 42.04], [0.24, 3.31, 42.05], [-0.29, 5.29, 41.08], [1.91, 3.07, 40.22], [-1.31, 4.02, 39.26], [0.49, 1.55, 39.26], [1.35, 5.05, 39.25], [-1.16, 2.23, 38.27], [-0.26, 5.27, 37.9], [-0.1, 3.48, 36.91], [-0.6, 0.72, 36.91], [-2.76, 2.45, 36.91], [1.91, 3.12, 35.95], [-1.14, 2.2, 35.08], [0.87, 1.84, 34.12], [1.37, 4.6, 34.12], [-8.25, 10.72, 34.12], [-10.75, 7.9, 33.13], [1.92, 3.08, 32.76], [-9.7, 9.15, 31.77], [0.27, 3.77, 31.77], [3.35, 4.19, 31.78], [-1.12, 2.26, 30.84], [-0.18, 5.23, 29.93], [1.87, 4.93, 29.02], [-1.69, 3.78, 29.07], [0.58, 2.15, 29.05], [2.0, 3.21, 27.92], [-1.0, 2.28, 27.7], [-0.72, 0.52, 26.75], [-9.32, 9.48, 26.74], [0.31, 3.5, 26.73], [-10.54, 7.96, 25.8]], "largest_force_eV_per_A": 0.062}, "notes_on_the_results": {"warnings": ["The joined cell has rearranged, moving an atom of Na in NaCl by 1.5 Å, and another search could end elsewhere."]}, "run_times": ["structure search with the learned potential PET-MAD and D3 (190 atoms): 432 s on 16 vCPUs (AMD EPYC).", "r²SCAN+rVV10 potentials and edges of a bulk crystal in our DFT code, 2 runs (2 to 10 atoms): 4 to 6 s each on 16 vCPUs (AMD EPYC).", "HSE06 band edges of a bulk crystal in our DFT code, 2 runs (2 to 10 atoms): 5 to 25 s each on 16 vCPUs (Intel Xeon).", "r²SCAN+rVV10 relaxation of a slab in our DFT code, 3 runs (70 to 190 atoms): 58 to 843 s each on 16 vCPUs (AMD EPYC, Intel Xeon).", "r²SCAN+rVV10 single point of a slab in our DFT code, 3 runs (70 to 190 atoms): 26 to 222 s each on 16 vCPUs (Intel Xeon)."]}